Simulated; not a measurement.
{"property": "segregation of a dopant, solute or vacancy to a planar fault", "host": "ZnTe", "host_structure": "zinc-blende", "fault": "intrinsic stacking fault on (1 1 1)", "guest": "F on a site of Te, at a charge of +1", "series": ["Guests on sites of Te at the intrinsic stacking fault on (1 1 1) in zinc-blende ZnTe"], "definition": "A segregation energy is that of the cell with the guest at a site, less that with it at the reference, 13.7 Å from the fault's middle. A negative one means that the fault binds the guest. The cell has a uniform background of opposite charge, and no free carriers. The record is for this charge alone, which needn't be the stable one. The fault is polar: in r²SCAN an electron's potential energy steps by −0.018 eV across it, as the height rises towards the cation face. So a positive guest lies 0.018 eV higher anywhere above the fault, until free carriers screen the step. Its energies are shifted to count from the crystal on the other side, with the repeated cell's own field taken out. Every method takes r²SCAN's step, so they agree more than they otherwise would.", "method": "r²SCAN, with plane waves and PAW, in a fixed periodic cell of 192 sites, in which the faults lie 28 Å apart and the guest 15.0 Å from its images. The learned potential PET-MAD, which knows no charge, relaxed 20 starts, with the guest or its neighbours pushed off each site. r²SCAN relaxed every atom, from each ideal site and from a form off it, and from six pushes of the guest or a neighbour, shaken and without symmetry. The plane waves faded out smoothly about a cutoff of 570 eV, with Gaussian smearing of 0.01 eV, and energies are taken to zero width. The k-mesh was 2×2×1, shifted off Γ. The DFT code's search for lower electronic states ran on each final structure, and included magnetic ones. HSE06 and PBEsol repeated the main sites as single points on r²SCAN's structures, at 510 and 510 eV. The structures were scaled by 0.992 for PBEsol, which brings the pure host to that functional's own volume. There is no spin–orbit coupling, and no vibration or temperature. Neighbours are listed out to 3.23 Å, or to 1.22 times the nearest one's distance if that is more.", "known_errors": "No segregation energy has been checked against a measurement. Wider or longer cells moved ten guests' energies by 0.003 eV (3%) on average, and at most by 0.019. A search with about three times the starts, and harder shakes, changed one of 32 cases drawn at random by over 0.01 eV: an interstitial H, by 0.08. None of those guests had a lone pair.", "segregation_energy_on_the_site_nearest_the_fault's_middle_eV": {"r2SCAN": -0.003, "HSE06": 0.0, "PBEsol": 0.0}, "agreement": "Every method is within 0.01 of zero.", "sites": [{"height_ang": -0.45, "segregation_energy_eV": {"r2SCAN": -0.003, "HSE06": 0.0, "PBEsol": 0.0}, "r2SCAN": {"without_the_guest": {"stacking": "hexagonal", "neighbours_ang": "3 Zn at 2.651, 1 Zn at 2.656", "bader_charge_e": -0.61}, "neighbours_ang": "2 Zn at 2.006", "move_off_the_site_ang": 0.94, "bader_charge_e": -0.79, "gap_on_a_mesh_that_misses_the_band_edges_eV": 2.07}}, {"height_ang": 3.1, "segregation_energy_eV": {"r2SCAN": 0.005, "HSE06": 0.005, "PBEsol": 0.002}, "r2SCAN": {"without_the_guest": {"stacking": "hexagonal", "neighbours_ang": "3 Zn at 2.649, 1 Zn at 2.655", "bader_charge_e": -0.61}, "neighbours_ang": "2 Zn at 2.006", "move_off_the_site_ang": 0.89, "bader_charge_e": -0.79, "gap_on_a_mesh_that_misses_the_band_edges_eV": 2.13}}, {"height_ang": -3.99, "segregation_energy_eV": {"r2SCAN": 0.007}, "r2SCAN": {"without_the_guest": {"stacking": "cubic", "neighbours_ang": "4 Zn at 2.648", "bader_charge_e": -0.61}, "neighbours_ang": "1 Zn at 2.001, 1 Zn at 2.006", "move_off_the_site_ang": 0.92, "bader_charge_e": -0.79, "gap_on_a_mesh_that_misses_the_band_edges_eV": 2.08}}, {"height_ang": -11.05, "segregation_energy_eV": {"r2SCAN": 0.0}, "r2SCAN": {"without_the_guest": {"stacking": "cubic", "neighbours_ang": "4 Zn at 2.648", "bader_charge_e": -0.61}, "neighbours_ang": "2 Zn at 2.003", "move_off_the_site_ang": 0.91, "bader_charge_e": -0.79, "gap_on_a_mesh_that_misses_the_band_edges_eV": 2.11}}, {"height_ang": 13.69, "role": "the reference", "stands_at_eV": 0.018, "r2SCAN": {"without_the_guest": {"stacking": "cubic", "neighbours_ang": "4 Zn at 2.648", "bader_charge_e": -0.61}, "neighbours_ang": "2 Zn at 2.003", "move_off_the_site_ang": 0.91, "bader_charge_e": -0.79, "gap_on_a_mesh_that_misses_the_band_edges_eV": 2.1}}], "clean_fault_r2SCAN": {"energy_mJ_per_m2": 22.3, "expansion_along_the_normal_ang": 0.034, "volume_for_each_site_ang3": 28.61}, "perfect_crystal_r2SCAN": {"space_group": "F-43m (216)", "unstrained_cell_to_which_the_indices_refer": {"a_ang": 6.114, "b_ang": 6.114, "c_ang": 6.114, "alpha": 90.0, "beta": 90.0, "gamma": 90.0}, "bulk_modulus_at_fixed_shape_and_sites_GPa": 50, "unstrained_gap_eV": 1.8}, "structures_r2SCAN": {"about": "The atoms are those nearest the guest, in Å from it, with z along the fault's normal.", "cell_ang": [[12.97, -7.488, 0.0], [0.0, 14.977, 0.0], [0.0, 0.0, 28.275]], "at_a_height_of_-0.45_ang": ["F 0.000 0.000 0.000", "Zn 1.885 0.557 0.403", "Zn -1.885 0.557 0.403", "Te 2.129 3.006 -0.545", "Te -2.129 3.006 -0.545", "Te 2.141 0.472 3.025", "Te -2.140 0.472 3.025", "Zn 0.000 -0.749 -3.781", "Zn 0.000 -3.843 0.566", "Zn 0.000 -0.731 3.952", "Te 4.128 -0.734 -0.504", "Te -4.128 -0.734 -0.504", "Zn 0.000 4.286 0.363", "Te 0.000 -3.276 3.075", "Te 2.208 0.517 -4.092", "Te -2.209 0.517 -4.092", "Zn 2.144 3.028 -3.192", "Zn -2.143 3.028 -3.193"], "at_the_reference": ["F 0.000 0.000 0.000", "Zn 1.429 -0.825 1.133", "Zn -0.431 0.249 -1.942", "Te 3.670 0.397 0.485", "Te 1.491 -3.377 0.485", "Te 1.567 1.609 -2.984", "Te -0.610 -2.162 -2.984", "Zn -3.298 -1.153 1.610", "Zn -0.651 3.432 1.610", "Te -2.655 1.533 -2.860", "Te 1.426 -0.824 3.860", "Zn 3.746 0.371 -2.157", "Zn 1.551 -3.430 -2.157", "Te 1.556 4.136 0.502", "Te -2.804 -3.416 0.502", "Zn 3.702 2.861 1.435", "Zn -0.627 -4.636 1.435", "Zn 1.527 4.117 -2.167", "Zn -2.803 -3.381 -2.167"]}, "run_times": ["r²SCAN relaxation of the perfect crystal, in the DFT code (2 atoms): 9 s on 8 vCPUs (AMD EPYC).", "r²SCAN relaxation of a fault, with single points of it and of the perfect crystal, in the DFT code, 2 runs (16 to 28 atoms): 59 to 115 s each on 16 vCPUs (AMD EPYC).", "a search of a guest's sites and forms on the learned potential PET-MAD (192 atoms): 95 s on 16 vCPUs (Intel Xeon).", "r²SCAN runs of the wide cell without a guest, in the DFT code, 2 runs (192 atoms): 143 to 347 s each on 16 vCPUs (AMD EPYC 9755, Intel Xeon).", "r²SCAN relaxation and single point of a guest at one site, in the DFT code, 10 runs (192 atoms): 533 to 1,600 s each on 32 vCPUs (AMD EPYC, AMD EPYC 9755, Intel Xeon).", "r²SCAN relaxation and single point of a guest at one site, in the DFT code, 30 runs (192 atoms): 32 to 38 s each on one H100.", "HSE06 single points on r²SCAN's structures, in the DFT code (192 atoms): 167 s on one H100.", "PBEsol search for the perfect crystal's volume, in the DFT code (2 atoms): 5 s on 8 vCPUs (AMD EPYC).", "PBEsol single points on r²SCAN's structures, in the DFT code, 3 runs (192 atoms): 16 to 17 s each on one H100."]}